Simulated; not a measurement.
{"formula": "Ta6AlGe", "space_group": "Pm-3", "property": "orbital make-up of the electronic states", "method": {"name": "r²SCAN, with Löwdin's projections of the states", "program": "our DFT code", "known_error": "In our tests on 61 crystals, our DFT code and VASP agreed within 0.05 eV on a centre and 1 point on a share nine times in ten, but another choice of orbitals often changes a share by 10 to 60% of itself, and typically moves a centre by 0.1 eV, or by 0.3 for an early metal's d and 0.7 for a metal's p."}, "notes": ["Our DFT code projects the states on free atoms' orbitals, made orthogonal by Löwdin's method, and our own script averages over energy, so counts and shares are approximate.", "A shell's centre is the mean energy of the middle 80% of its filled states, over all its element's atoms, and its marks are the means around their 10% and 90% points. Its count includes its share of the bonds, so a formally empty shell has one too.", "Energies are from the Fermi level, and states are counted down to −17 eV. A shell may have gaps between its marks, so its centre is a mean and needn't be a level. Weight in a distant band can pull a mark far out, and the centre too.", "Densities of states are of both spins, and are converged to about 5%, except beside narrow peaks and in dips. Those at the Fermi level are averaged over about 0.1 eV, so beside a steep edge they take in its tail.", "The rest of the states lies in shells that aren't named, such as most elements' outer s, or in no orbital, as between the atoms. Most metals' empty p shells aren't projected on, so their neighbours' counts and shares take in part of that weight.", "These states are calculated without spin–orbit coupling, which would split Ta 5d."], "structure": {"cell": {"a": 5.164}, "sites": [["Ta", "6f", 0.2489, 0, 0.5], ["Al", "1a", 0, 0, 0], ["Ge", "1b", 0.5, 0.5, 0.5]], "relaxed_in": "r²SCAN", "starting_structure": "a guess, made by putting other elements into another crystal's structure, and relaxing or resizing it with learned potentials"}, "values": {"filled_shells": {"Ta 5d": {"electrons_per_atom": 4.1, "centre_eV": -2.02, "lower_mark_eV": -4.6, "upper_mark_eV": -0.3}, "Al 3p": {"electrons_per_atom": 2.4, "centre_eV": -2.86, "lower_mark_eV": -5.5, "upper_mark_eV": -0.7}, "Ge 4s": {"electrons_per_atom": 1.3, "centre_eV": -9.57, "lower_mark_eV": -10.3, "upper_mark_eV": -5.2}, "Ge 4p": {"electrons_per_atom": 3.0, "centre_eV": -3.69, "lower_mark_eV": -5.7, "upper_mark_eV": -1.2}}, "states_at_the_fermi_level_per_eV_per_atom": 1.33, "mean_states_per_eV_per_atom_in_ranges_from_the_fermi_level": {"−1.5 to 0 eV": 0.91, "−0.3 to 0 eV": 1.14, "0 to 0.3 eV": 1.08, "0 to 1.5 eV": 0.46}, "shares_at_the_fermi_level_percent": {"Ta 5d": 83, "Al 3p": 5, "Ge 4p": 2, "the rest": 10}, "states_at_the_fermi_level_per_eV_per_atom_of_its_element": {"Ta 5d": 1.46, "Al 3p": 0.48, "Ge 4s": 0.042, "Ge 4p": 0.24}}, "ground_state": {"method": "r²SCAN", "program": "our DFT code", "energy_above_hull_meV_per_atom": 99, "magnetic_order": "none"}, "notes_on_the_results": {"notes": ["Within 1.5 eV of the Fermi level the density of states, per eV and atom and averaged over about 0.1 eV, is highest (1.41) at +0.05 eV. It stays above half of that from −0.83 to +0.23 eV. Within 1.5 eV of the Fermi level it is lowest (0.18) at +0.60 eV."]}, "run_times": {"this_property": ["Our DFT code, r²SCAN single point with density of states (8 atoms, 7×7×7 k-mesh, 13×13×13 k-mesh for the density of states): 36 s on 4 vCPUs (Intel Xeon)."]}}